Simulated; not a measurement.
{"formula": "Hf2GeSb", "space_group": "P6_3/mmc", "property": "plasma frequency and Fermi velocity", "method": {"name": "r²SCAN", "program": "The DFT code and BoltzTraP2 26.3.1", "known_error": "In our tests on 28 metals, its plasma frequencies missed the measured ones by 13% in the median and were mostly too high, most of all in the magnets Fe and FeSn, at 1.7 and 2.6 times the measured."}, "notes": ["BoltzTraP2 interpolated the bands from 224 irreducible k-points. The sums over the Fermi surface are at 300 K, without spin–orbit coupling. The plasma frequency is Drude's, unscreened. All electrons are taken to have one mean free path λ, which isn't calculated. Correlations that make electrons heavier are left out."], "structure": {"cell": {"a": 3.924, "c": 13.189}, "sites": [["Hf", "4f", "1/3", "2/3", 0.6099], ["Ge", "2a", 0, 0, 0], ["Sb", "2c", "1/3", "2/3", 0.25]], "relaxed_in": "r²SCAN", "starting_structure": "a guess, made by putting other elements into another crystal's structure, and relaxing or resizing it with learned potentials"}, "values": {"plasma_frequency_eV": 3.87, "rms_fermi_velocity_1e5_m_per_s": 4.81, "resistivity_times_mean_free_path_1e-16_ohm_m2": 16.7, "lowest_plasma_frequency_eV": 2.16, "highest_plasma_frequency_eV": 4.48, "resistivity_times_mean_free_path_along_best_axis_1e-16_ohm_m2": 12.4, "resistivity_times_mean_free_path_along_worst_axis_1e-16_ohm_m2": 53.8}, "ground_state": {"method": "r²SCAN", "program": "dft", "energy_above_hull_meV_per_atom": 0, "magnetic_order": "none"}, "notes_on_the_results": {"notes": ["The plasma frequency is 4.48 eV in the ab plane and 2.16 along c, with a root mean square of 3.87. On their own k-mesh, these sums have 0.54 states per eV and atom at the Fermi level.", "The resistivity times λ is 12.4 × 10⁻¹⁶ Ω m² in the ab plane and 53.8 along c, with a harmonic mean of 16.7."]}, "run_times": {"this_property": ["r²SCAN single point with band energies, 2 runs (8 atoms, 300 k-points): 16 s (bands at 57 k-points) and 22 s (bands at 99 k-points) on 4 vCPUs (AMD EPYC).", "r²SCAN single point with band energies, 3 runs (8 atoms, 300 k-points): from 9 s (bands at 224 k-points) to 17 s (bands at 320 k-points) on 16 vCPUs, summing to 41 s.", "BoltzTraP2, band interpolation and Boltzmann transport, 3 runs (8 atoms): from 5 s (5 bands, 99 irreducible k-points) to 6 s (6 bands, 57 irreducible k-points) on 4 vCPUs (AMD EPYC), summing to 16 s.", "Together these used 15 vCPU-minutes."]}}